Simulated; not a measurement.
{"formula": "Ba2InTe4", "space_group": "P-1", "property": "orbital make-up of the electronic states", "method": {"name": "r²SCAN+rVV10, with Löwdin's projections of the states", "program": "our DFT code", "known_error": "In our tests on 61 crystals, our DFT code and VASP agreed within 0.05 eV on a centre and 1 point on a share nine times in ten, but another choice of orbitals often changes a share by 10 to 60% of itself, and typically moves a centre by 0.1 eV, or by 0.3 for an early metal's d and 0.7 for a metal's p."}, "notes": ["Our DFT code projects the states on free atoms' orbitals, made orthogonal by Löwdin's method, and our own script averages over energy, so counts and shares are approximate.", "A shell's centre is the mean energy of the middle 80% of its filled states, over all its element's atoms, and its marks are the means around their 10% and 90% points. Its count includes its share of the bonds, so a formally empty shell has one too.", "Energies are from the valence-band top, and states are counted down to −17 eV. A shell may have gaps between its marks, so its centre is a mean and needn't be a level. Weight in a distant band can pull a mark far out, and the centre too.", "The shares of the highest filled and the lowest empty state are means over any states that are degenerate with them. Those within 0.3 eV can differ, since a flatter band nearby can outweigh that state.", "The rest of the states lies in shells that aren't named, such as most elements' outer s, or in no orbital, as between the atoms. Most metals' empty p shells aren't projected on, so their neighbours' counts and shares take in part of that weight.", "The empty d shell of Ba is projected on for the shares, and not for the counts.", "The d shell of Ba is wide enough to take in part of the neighbours' states, so its weight in the filled states can be too high.", "These states are calculated without spin–orbit coupling, which would split Ba 5p, In 5p and Te 5p.", "The remaining notes are on the crystal's structure and ground state.", "Without spin–orbit coupling, a narrow gap in r²SCAN+rVV10 of a compound of Sb, Te, Hg or Tl can be too wide as well as too narrow."], "structure": {"cell": {"a": 6.916, "b": 11.169, "c": 14.346, "alpha": 104.55, "beta": 90.18, "gamma": 91.07}, "sites": [["Ba", "2i", 0.2407, 0.0781, 0.3753], ["Ba", "2i", 0.2533, 0.4411, 0.1119], ["Ba", "2i", 0.2575, 0.6207, 0.4773], ["Ba", "2i", 0.2556, 0.8919, 0.8496], ["In", "2i", 0.146, 0.8026, 0.1056], ["In", "2i", 0.3405, 0.2037, 0.6975], ["Te", "2i", 0.0487, 0.3558, 0.3117], ["Te", "2i", 0.2388, 0.3339, 0.5676], ["Te", "2i", 0.2443, 0.0446, 0.1133], ["Te", "2i", 0.246, 0.6227, 0.9432], ["Te", "2i", 0.2592, 0.2187, 0.8898], ["Te", "2i", 0.2609, 0.9536, 0.6042], ["Te", "2i", 0.2526, 0.7476, 0.2803], ["Te", "2i", 0.4514, 0.3561, 0.3088]], "relaxed_in": "r²SCAN+rVV10", "starting_structure": "a guess, made by putting other elements into another crystal's structure, and relaxing or resizing it with learned potentials"}, "values": {"filled_shells": {"Ba 5p": {"electrons_per_atom": 6.0, "centre_eV": -13.08, "lower_mark_eV": -13.3, "upper_mark_eV": -12.6}, "In 5s": {"electrons_per_atom": 1.1, "centre_eV": -5.95, "lower_mark_eV": -10.8, "upper_mark_eV": -4.0}, "In 5p": {"electrons_per_atom": 1.8, "centre_eV": null, "lower_mark_eV": null, "upper_mark_eV": -1.4}, "Te 5s": {"electrons_per_atom": 1.8, "centre_eV": -10.22, "lower_mark_eV": -11.7, "upper_mark_eV": -8.0}, "Te 5p": {"electrons_per_atom": 4.9, "centre_eV": -1.69, "lower_mark_eV": -3.7, "upper_mark_eV": -0.5}}, "shares_within_0.3_eV_of_the_valence_band_top_percent": {"Te 5p": 87, "Ba 5d": 9, "Te 5s": 1, "In 5p": 1, "the rest": 2}, "shares_within_0.3_eV_of_the_conduction_band_bottom_percent": {"Te 5p": 74, "Ba 5d": 14, "Te 5s": 6, "In 5p": 1, "In 5s": 1, "the rest": 5}, "shares_of_the_highest_filled_state_percent": {"Te 5p": 88, "Ba 5d": 8, "Te 5s": 1, "In 5p": 1, "the rest": 2}, "shares_of_the_lowest_empty_state_percent": {"Te 5p": 74, "Ba 5d": 13, "Te 5s": 7, "In 5p": 1, "the rest": 5}}, "ground_state": {"method": "r²SCAN+rVV10", "program": "our DFT code", "energy_above_hull_meV_per_atom": 17, "magnetic_order": "none"}, "notes_on_the_results": {"notes": ["Part of In 5p lies far down, among the s bands, which pull its lower mark down to −10.6 eV, and can pull its centre too, which comes out at −4.40 eV, so neither is given as a value.", "The highest energy at which Ba 5p holds most of the states is −12.89 eV, and the next band begins 1.25 eV above that."]}, "run_times": {"this_property": ["Our DFT code, r²SCAN+rVV10 single point with density of states, 2 runs (28 atoms, 45 k-points, 160-point k-mesh for the density of states): 4.0 to 4.7 min each on 16 vCPUs.", "Of these, the runs added for the analysis of the shells (methods run: r²SCAN+rVV10) used 74 vCPU-minutes.", "Of these, the runs added for the analysis of the band edges (methods run: r²SCAN+rVV10) used 64 vCPU-minutes.", "A calculation may also rest on runs that weren't added for it."]}}